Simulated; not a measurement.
{"series": "Adsorption of the compounds SiX4 on bare bixbyite Y₂O₃(111), beyond DFT", "what_changes": "the ligands", "about": "These values are gathered from the members' own records, and the series may have further members that aren't given here. A pair of members is compared in the methods that have both. The methods disagree on it if two put it in opposite orders, each by more than any stated margin, and it's otherwise too close to tell if one is within that margin. Signs are counted likewise. A percentage is null where the mean size is within the margin. Agreement between methods doesn't show that they're right.", "quantities": [{"quantity": "adsorption energy, in eV", "methods_and_checks": ["Plane-wave PAW DFT, with one adsorbate in a periodic slab's cell. A learned potential proposed the poses, r²SCAN+rVV10 relaxed the best, and the other functionals took its lowest structure, which they relaxed again on metals and left as it was elsewhere, so another form may be lower in them. Each value is for the lowest structure found in which the adsorbate stays whole, counted from the clean slab and the free adsorbate, and is negative for binding. A member that reacted in every start, or in effect in its lowest structure, is missing. Reactions weren't searched for and no barrier was calculated, so a member with no remark on a lower product may be only metastable too. Members can also differ in their cell, as each one's coverage shows, and unlike surfaces in their slab's thickness and in how fully they're ended. The methods beyond DFT are single points on r²SCAN+rVV10's structures. The RPA takes the whole slab and PBEsol's orbitals, and rSE adds renormalised single excitations. A CCSD(T)-corrected value is RPA+rSE's on the slab, or failing that r²SCAN+rVV10's, plus CCSD(T)'s difference from it on a capped cluster."], "members": [{"member": "SiH4", "note": "0.5 per nm²; Si bonded to the surface's O at 1.80 Å; in r²SCAN+rVV10 its class is unchecked against measurements; in RPA+rSE its class is unchecked against measurements", "RPA+rSE": -0.69, "RPA": -0.6, "r²SCAN+rVV10": -0.82, "rev-vdW-DF2": -0.61, "RPBE-D3": -0.49, "HSE06-D3": -0.98, "ωB97M-V": -0.81}, {"member": "SiCl4", "note": "0.5 per nm²; Cl bonded to the surface's Y at 3.07 Å; the search also met a lower product of a reaction, at -4.10 eV in r²SCAN+rVV10; in r²SCAN+rVV10 its class is unchecked against measurements; in RPA+rSE its class is unchecked against measurements", "RPA+rSE": -0.81, "RPA": -0.59, "r²SCAN+rVV10": -0.77, "rev-vdW-DF2": -0.64, "RPBE-D3": -0.56, "HSE06-D3": -0.96, "ωB97M-V": -0.81}], "agreement": {"margin": 0.05, "all methods": {"on_each_member's_sign": {"agree": 2, "disagree": 0}, "on_each_pair's_order": {"agree": 0, "disagree": 0, "too_close_to_tell": 1}}, "RPA against RPA+rSE": {"on_each_member's_sign": {"agree": 2, "disagree": 0}, "on_each_pair's_order": {"agree": 0, "disagree": 0, "too_close_to_tell": 1}, "mean_difference": 0.155, "mean_absolute_difference_as_percent_of_the_mean_size": 20.7, "mean_absolute_difference_in_changes_between_members_as_percent_of_their_mean_size": 108.3}, "r²SCAN+rVV10 against RPA+rSE": {"on_each_member's_sign": {"agree": 2, "disagree": 0}, "on_each_pair's_order": {"agree": 0, "disagree": 0, "too_close_to_tell": 1}, "mean_difference": -0.045, "mean_absolute_difference_as_percent_of_the_mean_size": 11.3, "mean_absolute_difference_in_changes_between_members_as_percent_of_their_mean_size": 141.7}, "rev-vdW-DF2 against RPA+rSE": {"on_each_member's_sign": {"agree": 2, "disagree": 0}, "on_each_pair's_order": {"agree": 0, "disagree": 0, "too_close_to_tell": 1}, "mean_difference": 0.125, "mean_absolute_difference_as_percent_of_the_mean_size": 16.7, "mean_absolute_difference_in_changes_between_members_as_percent_of_their_mean_size": 75.0}, "RPBE-D3 against RPA+rSE": {"on_each_member's_sign": {"agree": 2, "disagree": 0}, "on_each_pair's_order": {"agree": 1, "disagree": 0}, "mean_difference": 0.225, "mean_absolute_difference_as_percent_of_the_mean_size": 30.0, "mean_absolute_difference_in_changes_between_members_as_percent_of_their_mean_size": 41.7}, "HSE06-D3 against RPA+rSE": {"on_each_member's_sign": {"agree": 2, "disagree": 0}, "on_each_pair's_order": {"agree": 0, "disagree": 0, "too_close_to_tell": 1}, "mean_difference": -0.22, "mean_absolute_difference_as_percent_of_the_mean_size": 29.3, "mean_absolute_difference_in_changes_between_members_as_percent_of_their_mean_size": 116.7}, "ωB97M-V against RPA+rSE": {"on_each_member's_sign": {"agree": 2, "disagree": 0}, "on_each_pair's_order": {"agree": 0, "disagree": 0, "too_close_to_tell": 1}, "mean_difference": -0.06, "mean_absolute_difference_as_percent_of_the_mean_size": 8.0, "mean_absolute_difference_in_changes_between_members_as_percent_of_their_mean_size": 100.0}}}]}